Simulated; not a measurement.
{"material": "R-3m Bi(01-12) on Pn-3m Ag₂O(110)", "family": "metals on semiconductors and insulators", "design": {"substrate": "Ag2O", "film": "Bi", "fit": 1}, "method": "One abrupt interface between two stoichiometric slabs in vacuum, at 0 K, with the film strained to the substrate. Indices are on the axes of each space group's standard setting. Each crystal was relaxed beforehand in r²SCAN+rVV10 in VASP. The learned potential PET-MAD ranked its faces and endings, and with D3 chose the arrangement, and but for magnetic metals and some other magnets set the film's thinning and inner displacements and each slab's far face, which DFT holds as they are. r²SCAN+rVV10 in our DFT code (PAW, 480 eV, dipole correction) relaxed up to 6 Å on each side of the interface, and the same atoms of each slab alone, for up to three pairs of endings. The values are those of the pair with the highest work of separation less the cost of its two cuts, which is the potential's less what the bare slabs gain in DFT. Band edges are those of the unstrained bulk crystals in HSE06, plus any spin–orbit shift from r²SCAN in VASP, lined up by the atoms' potentials in each slab's middle, and followed to the interface along any field there.", "check_against_measurements": {"summary": "The barriers were compared with published measurements on 249 pairs, whatever face was measured and with a pair's two barriers related by its measured gap, and were 0.45 eV off for electrons and 0.53 for holes (root mean square), with the largest misses on wide gaps. Their differences between two substrates under one metal beat predicting none, though for electrons only narrowly without the gaps of over 5 eV, but those between two metals on one substrate didn't: they were 0.44 eV off against 0.38, though 70% of those measured at 0.2 eV or more had the right sign. The works were compared with those of 62 pairs, mostly from liquid drops on ceramics or glass and then raised by 28% (the median by which the solid metals' calculated surface energies exceed their liquids' measured surface tensions), and were 0.76 J/m² too high on average, most of all on nitrides, SiC and diamond, and their differences were worse than predicting none (1.04 against 0.54 J/m²). The dipole is unchecked. Where two metals' barriers were calculated to differ by 0.65 eV or more, the measured difference was typically a third of that, so a ranking of metals is the calculation's, and may not hold in real contacts. The 25 electron barriers that were calculated at 0.6 eV or less, with 1.5 eV or more for holes, were 0.5 eV too low on average. About a fifth of the library was added after this comparison: most of its magnets, ordered alloys and semimetals, every crystal of over 24 atoms, and those with Pr, Nd or a noble gas. Eleven electron barriers with those metals, seven of them Cr's, were then 0.77 eV off, or 0.43 without Cr on BN, which was 2.2 eV too low. Three more were stopped unfinished.", "properties": {"electron barrier": {"bar": "missed, with an error in a change of substrate of 0.63 eV, against a bar of 0.40 and 1.31 for predicting no change", "least_change_taken_as_resolved": "0.65 eV"}, "hole barrier": {"bar": "missed, with an error in a change of substrate of 0.80 eV, against a bar of 0.40 and 1.71 for predicting no change", "least_change_taken_as_resolved": "0.8 eV"}}, "failed": {"a barrier's change between two metals on one substrate": "an error of 0.44 eV, against a bar of 0.40 and 0.38 for predicting no change", "work of separation": "an error in a change of 1.04 J/m², against a bar of 0.45 and 0.54 for predicting no change"}}, "known_limit": "Against measurements of liquid metals on crystals with a gap, this method's works of separation did worse than predicting no change. They are those of ideal, clean faces, and can be many times the measured ones, above all on diamond, SiC and nitrides.", "warnings": ["So thin a slab of Bi(01-12) tends to pair its four planes into two bilayers, and then lacks the bulk's interior.", "Nothing tests how far the two crystals would react in time, or whether this interface could be grown. Other faces, endings or oxygen contents can give very different values."], "caution": "Some of these results are doubtful; see the notes after them.", "substrate": {"formula": "Ag2O", "space_group": "Pn-3m", "lattice_lengths_A": [4.729, 4.729, 4.729], "face": "(110)", "cells_in_the_ending": 1, "outer_planes_before_relaxing": "Ag, Ag₂O₂ at 1.7 Å (the cut goes through a plane of Ag₂, and leaves it partly filled, with Ag)", "on_the_relaxed_bare_face": "each element's outermost atom lies at a depth of 0.0 Å for Ag and 0.6 Å for O", "hse06_gap_eV": 1.03, "r2scan_rvv10_gap_without_spin_orbit_coupling_eV": 0.24, "spin_orbit_coupling_included": true, "bare_ionisation_energy_eV": 4.98, "bare_electron_affinity_eV": 3.95}, "film": {"formula": "Bi", "space_group": "R-3m", "lattice_lengths_A": [4.524, 4.524, 12.052], "face": "(01-12)", "cells_in_the_ending": 1, "outer_planes_before_relaxing": "Bi₂, Bi₂ at 3.4 Å", "note": "The lattice lengths are the unstrained crystal's, and the bare levels the strained film's.", "bare_work_function_eV": 3.93}, "fit": "3 cells of Bi(01-12) on 2 of Ag₂O(110), with [01-1-1] along [001], in 63.2 Å² and 108 atoms; the film is strained by −1.3% and −1.5% in the plane and +0.8% along its normal", "values": {"electron_barrier_eV": 0.19, "hole_barrier_eV": 0.84, "work_of_separation_J_per_m2": 1.06, "shortest_distance_across_A": 2.37, "interface_dipole_eV": -0.22}, "standard_errors": {"electron_barrier_eV": 0.2, "hole_barrier_eV": 0.2, "interface_dipole_eV": 0.2}, "definitions": {"electron_barrier_eV": "The substrate's conduction edge less the Fermi level.", "hole_barrier_eV": "The Fermi level less the substrate's valence edge.", "work_of_separation_J_per_m2": "The energy to part the interface into two relaxed slabs, with the film still strained.", "shortest_distance_across_A": "The shortest distance between an atom of the substrate and one of the film.", "interface_dipole_eV": "How far joining raises the film's levels against the substrate's, from where a common vacuum level puts them.", "standard_errors": "Rough allowances for tied endings, a field in a slab, charge in r²SCAN's bands or a semimetal's gap on the k-mesh. They aren't statistical, and leave out the method's own error."}, "search": ["the learned potential PET-MAD, with D3's dispersion, relaxed 32 placings, and has a work of separation of 1.07 J/m² for this one", "Ag₂O ends, before relaxing and in one cell of its face, in Ag, Ag₂O₂ at 1.7 Å (the cut goes through a plane of Ag₂, and leaves it partly filled, with Ag)", "Bi ends, before relaxing and in one cell of its face, in Bi₂, Bi₂ at 3.4 Å"], "other_endings": [], "bonding": "shortest distance across 2.37 Å (Bi–O, the film's atom first); contacts within 1.17 times their covalent radii and 0.7 Å of both atoms' shortest: Bi–O 1.6 per nm² at 2.37 Å, Bi–Ag 9.5 per nm² at 2.79–3.41 Å", "structure": {"cell_A": [[4.729, 0.0, 0.0], [0.0, 13.374, 0.0], [0.0, 0.0, 48.0]], "symbols": "Ag Ag Ag O O Ag Ag Ag Ag O O Ag Ag Ag Ag O O Ag Ag Ag Ag O O Ag Ag Ag Ag O O Ag Ag Ag Ag O O Ag Ag Ag Ag O O Ag Ag Ag Ag O O Ag Ag Ag Ag O O Ag Ag Ag Ag O O Ag Ag Ag Ag O O Ag Ag Ag Ag O O Ag Ag Ag Ag O O Ag Ag Ag Ag O O Ag Bi Bi Bi Bi Bi Bi Bi Bi Bi Bi Bi Bi Bi Bi Bi Bi Bi Bi Bi Bi Bi Bi Bi Bi", "substrate_atoms": 84, "positions_from_the_learned_potential_A": [[2.15, 0.01, 7.26], [3.85, 1.83, 8.21], [3.86, 4.88, 8.2], [0.09, 0.02, 7.93], [2.53, 3.36, 8.02], [1.35, 3.36, 9.68], [1.01, 0.01, 9.84], [3.59, 5.02, 11.39], [3.59, 1.69, 11.38], [0.09, 3.36, 11.32], [2.38, 0.01, 11.41], [1.18, 0.0, 13.06], [1.18, 3.34, 13.06], [3.55, 1.67, 14.73], [3.55, 5.02, 14.73], [0.0, 0.0, 14.73], [2.36, 3.34, 14.73], [1.18, 3.34, 16.4], [1.18, 0.0, 16.4], [3.55, 5.02, 18.08], [3.55, 1.67, 18.08], [0.0, 3.34, 18.08], [2.36, 0.0, 18.08], [1.18, 0.0, 19.75], [1.18, 3.34, 19.75], [3.55, 1.67, 21.42], [3.55, 5.02, 21.42], [0.0, 0.0, 21.42], [2.36, 3.34, 21.42], [1.18, 3.34, 23.09], [1.18, 0.0, 23.09], [3.68, 4.95, 24.77], [3.67, 1.74, 24.78], [0.23, 3.35, 24.94], [2.43, 0.11, 24.72], [1.0, 0.0, 26.2], [1.05, 3.31, 26.86], [3.26, 1.59, 27.96], [3.3, 4.99, 27.95], [4.36, 13.22, 27.71], [2.23, 3.3, 28.61], [1.3, 6.87, 29.14], [2.15, 6.7, 7.26], [3.85, 8.52, 8.21], [3.86, 11.57, 8.2], [0.09, 6.7, 7.93], [2.53, 10.05, 8.02], [1.35, 10.05, 9.68], [1.01, 6.69, 9.84], [3.59, 11.71, 11.39], [3.59, 8.37, 11.38], [0.09, 10.04, 11.32], [2.38, 6.7, 11.41], [1.18, 6.69, 13.06], [1.18, 10.03, 13.06], [3.55, 8.36, 14.73], [3.55, 11.7, 14.73], [0.0, 6.69, 14.73], [2.36, 10.03, 14.73], [1.18, 10.03, 16.4], [1.18, 6.69, 16.4], [3.55, 11.7, 18.08], [3.55, 8.36, 18.08], [0.0, 10.03, 18.08], [2.36, 6.69, 18.08], [1.18, 6.69, 19.75], [1.18, 10.03, 19.75], [3.55, 8.36, 21.42], [3.55, 11.7, 21.42], [0.0, 6.69, 21.42], [2.36, 10.03, 21.42], [1.18, 10.03, 23.09], [1.18, 6.69, 23.09], [3.53, 11.75, 24.67], [3.54, 8.33, 24.67], [4.67, 10.04, 24.74], [2.44, 6.59, 24.71], [1.02, 6.65, 26.19], [0.82, 10.0, 26.61], [3.18, 8.46, 27.82], [3.16, 11.51, 27.83], [4.38, 6.75, 27.72], [1.82, 9.98, 28.41], [1.26, 13.06, 29.15], [2.09, 12.25, 40.74], [0.06, 1.1, 40.56], [4.55, 1.1, 37.51], [2.47, 12.24, 37.62], [2.35, 3.32, 34.24], [0.27, 1.12, 34.18], [4.65, 1.22, 31.15], [2.89, 12.13, 31.18], [2.09, 3.33, 40.74], [0.06, 5.56, 40.56], [4.55, 5.55, 37.51], [2.47, 3.33, 37.62], [2.27, 7.83, 34.24], [0.28, 5.53, 34.2], [4.65, 5.43, 31.17], [2.42, 3.32, 30.95], [2.09, 7.79, 40.74], [0.06, 10.02, 40.56], [4.55, 10.01, 37.51], [2.47, 7.78, 37.62], [2.27, 12.2, 34.24], [0.23, 10.01, 33.74], [0.38, 10.01, 30.48], [2.88, 7.89, 31.17]], "relaxed_positions_A": [[2.15, 0.01, 7.26], [3.85, 1.83, 8.21], [3.86, 4.88, 8.2], [0.09, 0.02, 7.93], [2.53, 3.36, 8.02], [1.35, 3.36, 9.68], [1.01, 0.01, 9.84], [3.59, 5.02, 11.39], [3.59, 1.69, 11.38], [0.09, 3.36, 11.32], [2.38, 0.01, 11.41], [1.18, 0.0, 13.06], [1.18, 3.34, 13.06], [3.55, 1.67, 14.73], [3.55, 5.02, 14.73], [0.0, 0.0, 14.73], [2.36, 3.34, 14.73], [1.18, 3.34, 16.4], [1.18, 0.0, 16.4], [3.55, 5.02, 18.08], [3.55, 1.67, 18.08], [0.0, 3.34, 18.08], [2.36, 0.0, 18.08], [1.18, 0.0, 19.75], [1.18, 3.34, 19.75], [3.55, 1.67, 21.42], [3.55, 5.02, 21.42], [0.0, 0.0, 21.42], [2.36, 3.34, 21.42], [1.18, 3.34, 23.09], [1.18, 0.0, 23.09], [3.66, 4.94, 24.77], [3.65, 1.75, 24.78], [0.22, 3.34, 24.93], [2.43, 0.11, 24.71], [1.01, -0.01, 26.2], [1.05, 3.32, 26.85], [3.25, 1.58, 27.91], [3.27, 5.02, 27.9], [4.36, 13.2, 27.7], [2.22, 3.31, 28.59], [1.32, 6.91, 29.14], [2.15, 6.7, 7.26], [3.85, 8.52, 8.21], [3.86, 11.57, 8.2], [0.09, 6.7, 7.93], [2.53, 10.05, 8.02], [1.35, 10.05, 9.68], [1.01, 6.69, 9.84], [3.59, 11.71, 11.39], [3.59, 8.37, 11.38], [0.09, 10.04, 11.32], [2.38, 6.7, 11.41], [1.18, 6.69, 13.06], [1.18, 10.03, 13.06], [3.55, 8.36, 14.73], [3.55, 11.7, 14.73], [0.0, 6.69, 14.73], [2.36, 10.03, 14.73], [1.18, 10.03, 16.4], [1.18, 6.69, 16.4], [3.55, 11.7, 18.08], [3.55, 8.36, 18.08], [0.0, 10.03, 18.08], [2.36, 6.69, 18.08], [1.18, 6.69, 19.75], [1.18, 10.03, 19.75], [3.55, 8.36, 21.42], [3.55, 11.7, 21.42], [0.0, 6.69, 21.42], [2.36, 10.03, 21.42], [1.18, 10.03, 23.09], [1.18, 6.69, 23.09], [3.53, 11.75, 24.66], [3.54, 8.33, 24.66], [4.68, 10.04, 24.73], [2.45, 6.59, 24.7], [1.03, 6.66, 26.19], [0.81, 10.0, 26.6], [3.16, 8.48, 27.78], [3.15, 11.49, 27.78], [4.38, 6.78, 27.69], [1.8, 9.98, 28.4], [1.29, 13.04, 29.15], [2.2, 12.25, 40.67], [0.17, 1.1, 40.49], [4.66, 1.09, 37.44], [2.59, 12.24, 37.55], [2.37, 3.32, 34.23], [0.28, 1.11, 34.1], [4.56, 1.24, 31.03], [2.91, 12.1, 31.22], [2.2, 3.33, 40.67], [0.17, 5.56, 40.49], [4.66, 5.55, 37.44], [2.59, 3.32, 37.55], [2.32, 7.81, 34.27], [0.28, 5.54, 34.1], [4.55, 5.4, 31.04], [2.35, 3.32, 30.95], [2.2, 7.79, 40.67], [0.17, 10.02, 40.49], [4.66, 10.01, 37.44], [2.59, 7.78, 37.55], [2.32, 12.21, 34.27], [0.25, 10.01, 33.79], [0.39, 10.0, 30.55], [2.91, 7.92, 31.21]], "largest_force_eV_per_A": 0.015}, "notes_on_the_results": {"warnings": ["Ag₂O's bare levels, and so the dipole, are those of its partly filled plane, and may be far from a real surface's. So may the line-up, where the crystals hardly bond.", "The Fermi level has reached r²SCAN's own conduction band, whose carriers hold it back, so the barriers are less sure. The edges are read just behind the relaxed atoms.", "Bi has few states at its Fermi level, which its faces, strain or doping can therefore move, and it's calculated without spin–orbit coupling. On this k-mesh its slab shows a gap of 0.13 eV, within which that level is unsure, and the standard errors allow half of it.", "Alone, the slab of Ag₂O has rearranged, moving an atom of Ag by 1.3 Å. Its bare levels are that slab's, and the work is measured against it."]}, "run_times": ["structure search with the learned potential PET-MAD and D3 (108 atoms): 134 s on 16 vCPUs (Intel Xeon).", "r²SCAN+rVV10 potentials and edges of a bulk crystal in our DFT code (6 atoms): 4 s on 16 vCPUs (AMD EPYC).", "HSE06 band edges of a bulk crystal in our DFT code (6 atoms): 6 s on 16 vCPUs (AMD EPYC).", "r²SCAN+rVV10 relaxation of a slab in our DFT code, 3 runs (24 to 108 atoms): 98 to 433 s each on 16 vCPUs (Intel Xeon).", "r²SCAN+rVV10 single point of a slab in our DFT code (108 atoms): 526 s on 60 vCPUs (Intel Xeon).", "r²SCAN+rVV10 single point of a slab in our DFT code, 2 runs (24 to 84 atoms): 66 to 465 s each on 16 vCPUs (Intel Xeon)."]}